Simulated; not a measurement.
{"material": "Ia-3 La₂O₃(110) on P-4m2 Si₃Ge(112) [diamond structure (110)]", "family": "junctions of semiconductors and insulators", "design": {"substrate": "Si3Ge", "film": "La2O3 Ia-3", "fit": 1}, "method": "One abrupt interface between two stoichiometric slabs in vacuum, at 0 K, with the film strained to the substrate. Indices are on the axes of each space group's standard setting. Each crystal was relaxed beforehand in r²SCAN+rVV10 in VASP. The learned potential PET-MAD ranked its faces and endings, and with D3 chose the arrangement, and but for magnetic metals and some other magnets set the film's thinning and inner displacements and each slab's far face, which DFT holds as they are. r²SCAN+rVV10 in our DFT code (PAW, 480 eV, dipole correction) relaxed up to 6 Å on each side of the interface, and the same atoms of each slab alone, for up to three pairs of endings. The values are those of the pair with the highest work of separation less the cost of its two cuts, which is the potential's less what the bare slabs gain in DFT. Band edges are those of the unstrained bulk crystals in HSE06, plus any spin–orbit shift from r²SCAN in VASP, lined up by the atoms' potentials in each slab's middle, and followed to the interface along any field there.", "check_against_measurements": {"summary": "The valence offsets were compared with published measurements on 103 pairs, whatever face was measured, and the conduction offsets on 40, many of them derived from measured gaps. They were 0.91 and 0.93 eV off (root mean square). Half of the valence offsets were within 0.38 eV, but 19 missed by over 1 eV, and the worst by 3.9 eV. Sorted afterwards, those with a face that is said to be made neutral by a partly filled plane, or with a warning of a field, did no better than predicting no change, and those with a gap of over 6 eV were about 1.2 eV off. The work and the dipole are unchecked. About a fifth of the library was added after this comparison: most of its magnets, ordered alloys and semimetals, every crystal of over 24 atoms, and those with Pr, Nd or a noble gas.", "properties": {"valence offset": {"bar": "missed, with a mean error in a change of 0.92 eV, against a bar of 0.35 and 1.76 for predicting no change", "least_change_taken_as_resolved": "0.95 eV"}, "conduction offset": {"bar": "missed, with a mean error in a change of 0.70 eV, against a bar of 0.35 and 1.42 for predicting no change", "least_change_taken_as_resolved": "0.95 eV"}}}, "warnings": ["Si₃Ge is a small ordered cell, which stands for a crystal whose mixed atoms are usually disordered. Its gap and band edges may differ from a random one's by a few tenths of an eV.", "Only those faces of La₂O₃ that have small cells were tried, so it may have one of lower energy.", "Nothing tests how far the two crystals would react in time, or whether this interface could be grown. Other faces, endings or oxygen contents can give very different values."], "caution": "Some of these results are doubtful; see the notes after them.", "substrate": {"formula": "Si3Ge", "space_group": "P-4m2", "lattice_lengths_A": [3.868, 3.868, 5.496], "face": "(112)", "cells_in_the_ending": 1, "outer_planes_before_relaxing": "Si₃Ge, Si₃Ge at 2.0 Å", "on_the_relaxed_bare_face": "each element's outermost atom lies at a depth of 0.0 Å for Ge and 0.2 Å for Si", "hse06_gap_eV": 0.82, "r2scan_rvv10_gap_without_spin_orbit_coupling_eV": 0.47, "spin_orbit_coupling_included": true, "bare_ionisation_energy_eV": 5.29, "bare_electron_affinity_eV": 4.47}, "film": {"formula": "La2O3", "space_group": "Ia-3", "lattice_lengths_A": [11.335, 11.335, 11.335], "face": "(110)", "cells_in_the_ending": 1, "outer_planes_before_relaxing": "La₃O₄, LaO₂ at 0.4 Å, LaO₃ at 2.0 Å, La₃O₃ at 2.4 Å", "on_the_relaxed_bare_face": "each element's outermost atom lies at a depth of 0.0 Å for La and 0.1 Å for O", "note": "The lattice lengths are the unstrained crystal's, and the bare levels the strained film's.", "hse06_gap_eV": 4.91, "r2scan_rvv10_gap_without_spin_orbit_coupling_eV": 3.78, "spin_orbit_coupling_included": true, "bare_ionisation_energy_eV": 4.98, "bare_electron_affinity_eV": 0.07}, "fit": "1 cell of La₂O₃(110) on 2 of Si₃Ge(112), with [1-1-1] along [20-1], in 84.8 Å² and 204 atoms; the film is strained by −3.2% and −3.5% in the plane and +3.7% along its normal", "values": {"valence_offset_eV": -3.42, "conduction_offset_eV": 0.67, "work_of_separation_J_per_m2": 1.91, "shortest_distance_across_A": 1.7, "interface_dipole_eV": -3.73, "alignment": "straddling (type I), with the lower conduction edge in Si₃Ge and the higher valence edge in Si₃Ge"}, "standard_errors": {"work_of_separation_J_per_m2": 0.03, "valence_offset_eV": 0.23, "conduction_offset_eV": 0.23, "interface_dipole_eV": 0.3, "shortest_distance_across_A": 0.02}, "definitions": {"valence_offset_eV": "The film's valence edge less the substrate's.", "conduction_offset_eV": "The film's conduction edge less the substrate's.", "work_of_separation_J_per_m2": "The energy to part the interface into two relaxed slabs, with the film still strained.", "shortest_distance_across_A": "The shortest distance between an atom of the substrate and one of the film.", "interface_dipole_eV": "How far joining raises the film's levels against the substrate's, from where a common vacuum level puts them.", "standard_errors": "Rough allowances for tied endings, a field in a slab, charge in r²SCAN's bands or a semimetal's gap on the k-mesh. They aren't statistical, and leave out the method's own error."}, "search": ["the learned potential PET-MAD, with D3's dispersion, relaxed 64 placings of 2 pairs of endings, and has a work of separation of 1.88 J/m² for this one", "Si₃Ge ends, before relaxing and in one cell of its face, in Si₃Ge, Si₃Ge at 2.0 Å", "La₂O₃ ends, before relaxing and in one cell of its face, in La₃O₄, LaO₂ at 0.4 Å, LaO₃ at 2.0 Å, La₃O₃ at 2.4 Å", "Si₃Ge's indices are on its ordered cell's axes, and its (112) is the (110) face of its parent diamond structure", "the far face of Si₃Ge, away from the interface, is capped with hydrogen, which the count of atoms includes"], "other_endings": ["in the same DFT with La₂O₃ ending in LaO₃, La₃O₃ at 0.4 Å, La₃O₄ at 2.2 Å, LaO₂ at 2.5 Å, which ranks 0.07 J/m² behind: valence offset −2.95 eV, conduction offset +1.13 eV, dipole −3.13 eV and work of separation 1.84 J/m², with a bare ionisation energy of 5.12 eV for La₂O₃ and O–Si nearest across (its joined cell's furthest atom, of O, moved 0.66 Å; less sure, for states deep in a bare slab's gap)", "another pair of endings ties with the first, in this ranking or in the potential's alone, so its values could have come first"], "bonding": "shortest distance across 1.70 Å (O–Si, the film's atom first); contacts within 1.17 times their covalent radii and 0.7 Å of both atoms' shortest: O–Si 4.7 per nm² at 1.70–1.72 Å, La–Si 2.4 per nm² at 2.99–3.03 Å, La–Ge 3.5 per nm² at 3.01–3.69 Å", "structure": {"cell_A": [[5.47, 7.754, 0.0], [-5.47, 7.754, 0.0], [0.0, 0.0, 57.6]], "symbols": "Si Ge Si Si Si Ge Si Si Si Ge Si Si Si Ge Si Si Si Ge Si Si Si Ge Si Si Si Ge Si Si Si Ge Si Si Si Ge Si Si Si Ge Si Si Si Ge Si Si Si Ge Si Si H H H H Si Ge Si Si Si Ge Si Si Si Ge Si Si Si Ge Si Si Si Ge Si Si Si Ge Si Si Si Ge Si Si Si Ge Si Si Si Ge Si Si Si Ge Si Si Si Ge Si Si Si Ge Si Si H H H H O La O O La La O O La O La O O O La La O O O La O La O O La La O O La O La O O O La La O O O La O La O O La La O O La O La O O O La La O O O La O La O O La La O O La O La O O O La La O O O La O La O O La La O O La O La O O O La La O O O La", "substrate_atoms": 104, "positions_from_the_learned_potential_A": [[1.41, 3.8, 8.42], [2.72, 5.78, 8.43], [-2.75, 9.62, 8.45], [1.35, 7.72, 8.45], [-1.36, 9.61, 10.34], [0.01, 3.82, 10.35], [-0.0, 7.69, 10.37], [-1.37, 13.53, 10.37], [1.37, 7.66, 12.27], [-2.74, 9.63, 12.29], [2.74, 5.75, 12.29], [1.37, 3.84, 12.31], [-1.37, 13.48, 14.21], [0.0, 7.68, 14.23], [0.0, 3.8, 14.23], [-1.37, 9.64, 14.25], [1.37, 3.79, 16.15], [2.74, 5.75, 16.16], [-2.74, 9.63, 16.16], [1.37, 7.71, 16.18], [-1.37, 9.62, 18.08], [-0.0, 3.82, 18.1], [0.0, 7.7, 18.1], [-1.37, 13.54, 18.12], [1.37, 7.69, 20.02], [-2.74, 9.65, 20.04], [2.74, 5.77, 20.04], [1.37, 3.85, 20.06], [-1.37, 13.51, 21.96], [0.0, 7.72, 21.98], [0.0, 3.84, 21.98], [-1.37, 9.68, 22.0], [1.37, 3.83, 23.9], [2.74, 5.79, 23.92], [-2.74, 9.67, 23.92], [1.37, 7.75, 23.94], [-1.38, 9.64, 25.85], [0.01, 3.83, 25.88], [0.01, 7.72, 25.86], [4.08, 5.81, 25.92], [1.31, 7.65, 27.82], [-2.71, 9.66, 27.85], [2.75, 5.8, 27.88], [1.38, 3.88, 27.86], [-1.1, 13.56, 29.67], [-5.33, 7.79, 29.7], [-0.05, 3.9, 29.74], [-1.11, 9.65, 29.7], [0.53, 3.8, 7.21], [3.62, 5.8, 7.19], [-1.89, 9.59, 7.22], [0.48, 7.72, 7.24], [1.41, 11.55, 8.42], [-2.75, 5.78, 8.43], [2.72, 9.62, 8.45], [-4.12, 7.72, 8.45], [4.11, 9.61, 10.34], [0.01, 11.57, 10.35], [-0.0, 15.44, 10.37], [-1.37, 5.77, 10.37], [-4.1, 7.66, 12.27], [2.73, 9.63, 12.29], [-2.73, 5.75, 12.29], [1.37, 11.59, 12.31], [-1.37, 5.72, 14.21], [0.0, 15.44, 14.23], [-0.0, 11.56, 14.23], [4.1, 9.64, 14.25], [1.37, 11.55, 16.15], [-2.74, 5.75, 16.16], [2.74, 9.63, 16.16], [-4.1, 7.71, 16.18], [4.1, 9.62, 18.08], [0.0, 11.58, 18.1], [0.0, 15.45, 18.1], [-1.37, 5.78, 18.12], [-4.1, 7.69, 20.02], [2.74, 9.65, 20.04], [-2.74, 5.77, 20.04], [1.37, 11.61, 20.06], [-1.37, 5.76, 21.96], [0.0, 15.47, 21.98], [0.0, 11.6, 21.98], [4.1, 9.68, 22.0], [1.37, 11.58, 23.9], [-2.74, 5.79, 23.92], [2.74, 9.67, 23.92], [-4.1, 7.75, 23.94], [4.09, 9.62, 25.86], [-0.03, 11.6, 25.8], [-0.01, 15.48, 25.82], [-1.35, 5.81, 25.88], [-4.11, 7.73, 27.7], [2.69, 9.62, 27.82], [-2.8, 5.79, 27.73], [1.38, 11.6, 27.67], [-1.48, 5.72, 29.67], [-0.0, 7.55, 29.82], [0.14, 11.61, 29.58], [-1.25, 1.93, 29.69], [0.53, 11.55, 7.21], [-1.85, 5.8, 7.19], [3.58, 9.59, 7.22], [-4.99, 7.72, 7.24], [-1.94, 3.84, 50.4], [-0.8, 13.83, 50.41], [3.2, 7.87, 50.35], [-1.5, 7.64, 50.22], [-0.65, 1.96, 50.14], [-0.71, 9.69, 50.14], [0.23, 11.78, 50.2], [0.99, 3.65, 49.89], [-0.55, 5.57, 49.93], [-4.83, 7.65, 49.81], [2.05, 11.52, 48.59], [-2.09, 9.86, 48.35], [3.79, 5.73, 48.31], [0.73, 9.45, 48.39], [2.4, 7.78, 48.16], [-3.11, 7.72, 48.24], [0.78, 6.08, 48.02], [3.78, 9.83, 48.06], [-2.08, 5.62, 48.08], [2.08, 4.04, 47.89], [-4.7, 7.74, 46.41], [-0.55, 9.86, 46.35], [1.01, 11.78, 46.36], [0.51, 3.74, 46.14], [-0.65, 5.8, 46.1], [-0.61, 13.58, 46.12], [-1.77, 7.89, 46.07], [3.23, 7.6, 45.88], [-0.69, 1.77, 45.85], [-1.98, 11.62, 45.8], [-3.36, 7.58, 44.31], [0.86, 6.0, 44.19], [0.42, 9.57, 44.18], [-2.04, 5.53, 44.16], [1.76, 11.64, 44.04], [1.86, 3.88, 44.05], [3.44, 9.98, 43.94], [0.41, 13.69, 43.92], [0.87, 1.76, 43.9], [2.12, 7.94, 43.78], [-2.01, 11.61, 42.26], [-0.67, 6.0, 42.23], [-2.25, 7.9, 42.18], [3.71, 7.62, 42.03], [-0.63, 9.69, 41.97], [-0.63, 1.95, 41.97], [0.52, 4.02, 41.91], [1.0, 11.49, 41.75], [-0.57, 13.4, 41.7], [0.77, 7.78, 41.67], [2.1, 3.7, 40.15], [3.36, 9.87, 40.04], [-1.66, 5.7, 40.02], [0.79, 1.65, 40.0], [-3.02, 7.75, 39.89], [2.36, 7.75, 39.89], [0.78, 13.85, 39.78], [-1.66, 9.82, 39.76], [3.36, 5.64, 39.74], [2.11, 11.81, 39.62], [0.76, 7.74, 38.11], [-0.56, 2.11, 38.07], [1.0, 4.03, 38.03], [0.52, 11.5, 37.87], [-0.62, 13.57, 37.81], [-0.62, 5.82, 37.81], [3.7, 7.89, 37.75], [-2.25, 7.61, 37.6], [-0.69, 9.53, 37.55], [-2.01, 3.89, 37.51], [2.09, 7.61, 35.99], [0.83, 13.74, 35.86], [0.34, 1.87, 35.79], [3.39, 5.54, 35.88], [1.74, 3.91, 35.65], [1.9, 11.64, 35.77], [-2.09, 10.01, 35.78], [0.3, 5.93, 35.58], [0.82, 9.57, 35.6], [-3.42, 7.98, 35.55], [-1.83, 3.91, 33.88], [-0.76, 13.75, 33.97], [3.44, 8.02, 33.98], [-1.79, 7.65, 33.75], [-0.47, 1.92, 33.52], [-0.74, 9.81, 33.79], [0.49, 11.84, 33.65], [1.82, 2.68, 33.34], [-0.53, 5.77, 33.38], [-4.68, 7.63, 33.4], [2.03, 11.38, 31.98], [-1.85, 9.76, 31.23], [3.81, 5.79, 31.27], [1.06, 9.34, 32.53], [2.34, 7.68, 31.81], [-3.11, 7.85, 31.77], [1.75, 5.66, 33.07], [3.58, 9.67, 31.26], [-2.26, 5.7, 31.2], [2.35, 3.98, 31.56]], "relaxed_positions_A": [[1.41, 3.8, 8.42], [2.72, 5.78, 8.43], [-2.75, 9.62, 8.45], [1.35, 7.72, 8.45], [-1.36, 9.61, 10.34], [0.01, 3.82, 10.35], [-0.0, 7.69, 10.37], [-1.37, 13.53, 10.37], [1.37, 7.66, 12.27], [-2.74, 9.63, 12.29], [2.74, 5.75, 12.29], [1.37, 3.84, 12.31], [-1.37, 13.48, 14.21], [0.0, 7.68, 14.23], [0.0, 3.8, 14.23], [-1.37, 9.64, 14.25], [1.37, 3.79, 16.15], [2.74, 5.75, 16.16], [-2.74, 9.63, 16.16], [1.37, 7.71, 16.18], [-1.37, 9.62, 18.08], [0.0, 3.82, 18.1], [0.0, 7.7, 18.1], [-1.37, 13.54, 18.12], [1.37, 7.69, 20.02], [-2.74, 9.65, 20.04], [2.74, 5.77, 20.04], [1.37, 3.85, 20.06], [-1.37, 13.51, 21.96], [0.0, 7.72, 21.98], [0.0, 3.84, 21.98], [-1.37, 9.68, 22.0], [1.37, 3.83, 23.9], [2.74, 5.79, 23.92], [-2.74, 9.67, 23.92], [1.37, 7.75, 23.94], [-1.38, 9.65, 25.85], [0.01, 3.84, 25.87], [0.0, 7.73, 25.86], [4.09, 5.81, 25.91], [1.33, 7.66, 27.81], [-2.7, 9.67, 27.86], [2.76, 5.8, 27.9], [1.39, 3.89, 27.83], [-1.08, 13.57, 29.69], [-5.33, 7.81, 29.67], [-0.03, 3.91, 29.72], [-1.12, 9.66, 29.7], [0.53, 3.8, 7.21], [3.62, 5.8, 7.19], [-1.89, 9.59, 7.22], [0.48, 7.72, 7.24], [1.41, 11.55, 8.42], [-2.75, 5.78, 8.43], [2.72, 9.62, 8.45], [-4.12, 7.72, 8.45], [4.11, 9.61, 10.34], [0.01, 11.57, 10.35], [-0.0, 15.44, 10.37], [-1.37, 5.77, 10.37], [-4.1, 7.66, 12.27], [2.73, 9.63, 12.29], [-2.73, 5.75, 12.29], [1.37, 11.59, 12.31], [-1.37, 5.72, 14.21], [0.0, 15.44, 14.23], [0.0, 11.56, 14.23], [4.1, 9.64, 14.25], [1.37, 11.55, 16.15], [-2.74, 5.75, 16.16], [2.74, 9.63, 16.16], [-4.1, 7.71, 16.18], [4.1, 9.62, 18.08], [0.0, 11.58, 18.1], [0.0, 15.45, 18.1], [-1.37, 5.78, 18.12], [-4.1, 7.69, 20.02], [2.74, 9.65, 20.04], [-2.74, 5.77, 20.04], [1.37, 11.61, 20.06], [-1.37, 5.76, 21.96], [0.0, 15.47, 21.98], [0.0, 11.6, 21.98], [4.1, 9.68, 22.0], [1.37, 11.58, 23.9], [-2.74, 5.79, 23.92], [2.74, 9.67, 23.92], [-4.1, 7.75, 23.94], [4.09, 9.63, 25.86], [-0.03, 11.6, 25.79], [-0.01, 15.48, 25.82], [-1.35, 5.8, 25.88], [-4.08, 7.74, 27.68], [2.7, 9.63, 27.84], [-2.79, 5.78, 27.74], [1.38, 11.6, 27.67], [-1.47, 5.72, 29.67], [0.0, 7.57, 29.81], [0.16, 11.62, 29.61], [-1.24, 1.95, 29.69], [0.53, 11.55, 7.21], [-1.85, 5.8, 7.19], [3.58, 9.59, 7.22], [-4.99, 7.72, 7.24], [-1.95, 3.84, 50.4], [-0.82, 13.83, 50.41], [3.18, 7.87, 50.35], [-1.52, 7.64, 50.22], [-0.66, 1.97, 50.14], [-0.73, 9.7, 50.15], [0.21, 11.79, 50.2], [0.97, 3.65, 49.89], [-0.56, 5.58, 49.94], [-4.85, 7.65, 49.81], [2.03, 11.52, 48.59], [-2.11, 9.87, 48.35], [3.78, 5.74, 48.31], [0.71, 9.45, 48.39], [2.38, 7.78, 48.16], [-3.13, 7.72, 48.24], [0.76, 6.08, 48.02], [3.76, 9.83, 48.06], [-2.1, 5.62, 48.08], [2.07, 4.04, 47.89], [-4.71, 7.75, 46.42], [-0.57, 9.86, 46.35], [1.0, 11.79, 46.36], [0.5, 3.74, 46.15], [-0.66, 5.81, 46.1], [-0.63, 13.58, 46.12], [-1.78, 7.89, 46.07], [3.22, 7.61, 45.88], [-0.7, 1.77, 45.86], [-2.0, 11.63, 45.8], [-3.38, 7.58, 44.31], [0.85, 6.0, 44.19], [0.4, 9.57, 44.18], [-2.05, 5.54, 44.16], [1.75, 11.64, 44.04], [1.84, 3.89, 44.05], [3.42, 9.99, 43.94], [0.4, 13.69, 43.92], [0.85, 1.77, 43.9], [2.1, 7.94, 43.78], [-2.03, 11.62, 42.26], [-0.69, 6.0, 42.23], [-2.27, 7.91, 42.18], [3.69, 7.63, 42.03], [-0.64, 9.7, 41.97], [-0.64, 1.95, 41.97], [0.51, 4.02, 41.91], [0.98, 11.49, 41.75], [-0.59, 13.4, 41.7], [0.75, 7.78, 41.67], [2.09, 3.7, 40.15], [3.34, 9.87, 40.04], [-1.68, 5.7, 40.02], [0.77, 1.66, 40.0], [-3.03, 7.75, 39.89], [2.35, 7.76, 39.89], [0.77, 13.86, 39.78], [-1.68, 9.82, 39.76], [3.34, 5.64, 39.74], [2.1, 11.81, 39.63], [0.75, 7.74, 38.11], [-0.58, 2.12, 38.08], [0.98, 4.03, 38.03], [0.51, 11.5, 37.87], [-0.64, 13.58, 37.81], [-0.64, 5.82, 37.81], [3.69, 7.89, 37.75], [-2.26, 7.61, 37.6], [-0.7, 9.53, 37.55], [-2.03, 3.9, 37.51], [2.07, 7.6, 35.96], [0.82, 13.75, 35.87], [0.34, 1.86, 35.81], [3.37, 5.54, 35.89], [1.72, 3.91, 35.62], [1.87, 11.65, 35.75], [-2.1, 10.02, 35.77], [0.28, 5.94, 35.59], [0.81, 9.57, 35.61], [-3.42, 7.98, 35.51], [-1.84, 3.93, 33.89], [-0.78, 13.75, 33.95], [3.43, 8.03, 33.99], [-1.79, 7.65, 33.73], [-0.49, 1.91, 33.53], [-0.75, 9.82, 33.75], [0.48, 11.85, 33.64], [1.78, 2.72, 33.31], [-0.52, 5.78, 33.37], [-4.69, 7.63, 33.39], [2.03, 11.39, 31.98], [-1.86, 9.74, 31.23], [3.84, 5.82, 31.3], [1.08, 9.34, 32.55], [2.35, 7.7, 31.77], [-3.13, 7.83, 31.73], [1.76, 5.68, 33.05], [3.58, 9.7, 31.26], [-2.25, 5.7, 31.2], [2.37, 4.0, 31.51]], "largest_force_eV_per_A": 0.018}, "notes_on_the_results": {"warnings": ["Alone, the slab of Si₃Ge has states deep in its gap, as a face that isn't fully reconstructed does. Its bare levels, the dipole and the work may therefore be far from a real surface's, and so may the line-up where the crystals hardly bond.", "The joined cell has rearranged, moving an atom of O in La₂O₃ by 1.9 Å, and another search could end elsewhere."]}, "run_times": ["structure search with the learned potential PET-MAD and D3 (204 atoms): 630 s on 16 vCPUs (AMD EPYC).", "r²SCAN+rVV10 potentials and edges of a bulk crystal in our DFT code, 2 runs (4 to 40 atoms): 4 to 14 s each on 16 vCPUs (AMD EPYC).", "HSE06 band edges of a bulk crystal in our DFT code (4 atoms): 7 s on 16 vCPUs (AMD EPYC).", "HSE06 band edges of a bulk crystal in our DFT code (40 atoms): 18 s on 60 vCPUs (AMD EPYC).", "r²SCAN+rVV10 relaxation of a slab in our DFT code, 5 runs (100 to 204 atoms): 78 to 2,138 s each on 16 vCPUs (AMD EPYC, Intel Xeon).", "r²SCAN+rVV10 single point of a slab in our DFT code, 2 runs (204 atoms): 243 to 602 s each on 60 vCPUs (AMD EPYC, Intel Xeon).", "r²SCAN+rVV10 single point of a slab in our DFT code, 3 runs (100 to 104 atoms): 86 to 215 s each on 16 vCPUs (AMD EPYC)."]}